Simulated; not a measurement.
{"property": "energy of slip along a plane", "host": "PtSi", "host_structure": "MnP-type", "slip": "slip by [0 0 1] on (0 1 0)", "series": ["The slip by [0 0 1] on (0 1 0) in MnP-type crystals", "Slip in MnP-type PtSi"], "definition": "It's the generalised stacking-fault energy: the excess over the perfect crystal, for each unit of area, as the crystal above a plane slips on that below. Its highest value is the unstable fault energy, and isn't a dislocation's Peierls barrier. On the straight path the atoms and the cell relax only along the normal. Its second half mirrors its first. On the free path they also relax sideways, at right angles to the vector. No atom relaxes along the vector, and the plane keeps its smallest cell, so a lower route may exist. This slip was chosen for its wide gap and short vector, and needn't be one that the crystal uses. Where the plane has unlike gaps between its layers of atoms, the curve is for one of them, which the structure shows.", "method": "r²SCAN, with plane waves and PAW, in a leaning periodic cell of 48 atoms with no vacuum, and one slip plane in its 22 Å. The learned potential PET-MAD mapped 187 shifts, up to 2.1 Å to either side of the straight path. Its lowest route gave the free path's starts. The plane waves faded out smoothly about a cutoff of 570 eV, with Gaussian smearing of 0.2 eV, and energies are taken to zero width. It was relaxed on 6×6×2 k-points, and its energy is on 10×10×2. The DFT code's search for lower electronic states ran on each final structure, on the coarser mesh, and included magnetic ones. PBEsol, RPBE and LDA repeated the highest points as single points on r²SCAN's structures, at 330, 330 and 330 eV. The structures were scaled by 0.997 for PBEsol, 1.012 for RPBE and 0.991 for LDA, which brings the pure host to that functional's own volume. There is no spin–orbit coupling, and no vibration or temperature. Neighbours are listed out to 2.95 Å, or to 1.22 times the nearest one's distance if that is more.", "known_errors": "The energy of slip hasn't been checked against measurements. Cells half as long again moved six curves' tops by 0.3% on average. A search on a wider grid, with about four times the points, found no lower unbroken path for any of 20 curves drawn at random.", "geometry_r2SCAN": {"vector_in_the_printed_cells_ang": [0.0, 5.951, 0.0], "its_length_ang": 5.951, "gap_between_the_atomic_planes_ang": 1.805}, "straight_path": {"highest_energy_mJ_per_m2": {"r2SCAN": 1620, "PBEsol": 1631, "RPBE": 1424, "LDA": 1669}, "agreement": "The methods agree on the sign. They span 245, or 15% of their mean size.", "its_share_of_the_vector": 0.25, "steepest_slope_r2SCAN_GPa": 18.84, "curve_r2SCAN": {"share_of_the_vector": [0.062, 0.125, 0.188, 0.25, 0.312, 0.375, 0.438, 0.5], "energy_mJ_per_m2": [361, 1037, 1505, 1620, 1535, 1425, 1351, 1325], "restoring_stress_GPa": [16.97, 16.69, 7.61, -0.47, -3.22, -2.47, -1.3, 0.0], "expansion_along_the_normal_ang": [0.05, 0.17, 0.29, 0.35, 0.38, 0.41, 0.45, 0.47], "shortest_distance_across_the_plane_ang": ["Si–Pt 2.36", "Pt–Si 2.38", "Pt–Si 2.43", "Si–Pt 2.48", "Si–Si 2.50", "Si–Si 2.41", "Si–Si 2.38", "Si–Si 2.37"]}, "at_the_highest_point_r2SCAN": {"on_the_coarser_mesh_mJ_per_m2": 1626, "nearest_inequivalent_atoms": [{"element": "Pt", "height_ang": -1.35, "neighbours_ang": "1 Si at 2.271, 1 Si at 2.425, 1 Si at 2.485, 1 Si at 2.569, 1 Pt at 2.785, 1 Pt at 2.793, 2 Pt at 2.892", "bader_charge_e": -1.19}, {"element": "Pt", "height_ang": -1.18, "neighbours_ang": "1 Si at 2.357, 1 Si at 2.428, 1 Si at 2.476, 1 Si at 2.535, 1 Si at 2.623, 3 Pt at 2.891", "bader_charge_e": -1.11}, {"element": "Si", "height_ang": 0.89, "neighbours_ang": "1 Pt at 2.428, 1 Pt at 2.569, 1 Pt at 2.580, 1 Si at 2.646, 1 Si at 2.756, 1 Pt at 2.793", "bader_charge_e": 0.64}, {"element": "Si", "height_ang": 1.09, "neighbours_ang": "2 Pt at 2.425, 1 Pt at 2.476, 1 Pt at 2.535, 1 Si at 2.646, 1 Pt at 2.658, 1 Si at 2.821", "bader_charge_e": 1.04}, {"element": "Pt", "height_ang": 1.14, "neighbours_ang": "1 Si at 2.357, 1 Si at 2.428, 1 Si at 2.476, 1 Si at 2.535, 1 Si at 2.623, 3 Pt at 2.891", "bader_charge_e": -1.11}, {"element": "Pt", "height_ang": 1.31, "neighbours_ang": "1 Si at 2.271, 1 Si at 2.425, 1 Si at 2.485, 1 Si at 2.569, 1 Pt at 2.785, 1 Pt at 2.793, 2 Pt at 2.892", "bader_charge_e": -1.19}], "cell_ang": [[5.617, 0.0, 0.0], [0.0, 5.951, 0.0], [0.0, 1.488, 22.01]], "atoms_ang": ["Pt 2.769 4.128 0.993", "Pt 5.578 4.798 0.990", "Si 3.806 0.490 0.995", "Si 0.998 2.485 0.986", "Pt 0.039 1.153 2.778", "Pt 2.847 1.823 2.806", "Si 4.619 3.466 2.796", "Si 1.810 5.461 2.801", "Pt 2.769 4.128 4.605", "Pt 5.578 4.798 4.583", "Si 3.806 0.490 4.609", "Si 0.998 2.485 4.590", "Pt 0.039 1.153 6.358", "Pt 2.847 1.823 6.401", "Si 4.619 3.466 6.420", "Si 1.810 5.461 6.420", "Pt 2.769 4.128 8.193", "Pt 5.578 4.798 8.188", "Si 3.806 6.441 8.242", "Si 0.998 2.485 8.194", "Pt 0.039 1.153 9.763", "Pt 2.847 1.823 9.933", "Si 4.619 3.466 10.178", "Si 1.810 5.461 9.978", "Pt 2.769 5.616 12.255", "Pt 5.578 6.286 12.424", "Si 3.806 1.978 12.210", "Si 0.998 3.973 12.009", "Pt 0.039 2.640 13.999", "Pt 2.847 3.311 13.994", "Si 4.619 4.953 13.993", "Si 1.810 0.998 13.945", "Pt 2.769 5.616 15.786", "Pt 5.578 6.286 15.829", "Si 3.806 1.978 15.767", "Si 0.998 3.973 15.767", "Pt 0.039 2.640 17.604", "Pt 2.847 3.311 17.582", "Si 4.619 4.953 17.597", "Si 1.810 6.949 17.578", "Pt 2.769 5.616 19.381", "Pt 5.578 6.286 19.409", "Si 3.806 1.978 19.386", "Si 0.998 3.973 19.392", "Pt 0.039 2.640 21.197", "Pt 2.847 3.311 21.194", "Si 4.619 4.953 21.201", "Si 1.810 6.949 21.192"]}}, "free_path": "It leapt 2.0 Å sideways between two points, past a ridge that wasn't calculated, so it gives no barrier.", "perfect_crystal_r2SCAN": {"space_group": "Pnma (62)", "unstrained_cell_to_which_the_indices_refer": {"a_ang": 5.617, "b_ang": 3.61, "c_ang": 5.951, "alpha": 90.0, "beta": 90.0, "gamma": 90.0}, "bulk_modulus_at_fixed_shape_and_sites_GPa": 212, "atoms": [{"element": "Pt", "neighbours_ang": "1 Si at 2.416, 2 Si at 2.440, 1 Si at 2.535, 2 Si at 2.668, 2 Pt at 2.887, 2 Pt at 2.929", "bader_charge_e": -1.17}, {"element": "Si", "neighbours_ang": "1 Pt at 2.416, 2 Pt at 2.440, 1 Pt at 2.535, 2 Pt at 2.668, 2 Si at 2.864", "bader_charge_e": 1.17}]}, "run_times": ["r²SCAN relaxation of the perfect crystal, in the DFT code (8 atoms): 153 s on 8 vCPUs (AMD EPYC).", "a search of paths of slip on the learned potential PET-MAD (32 atoms): 78 s on 16 vCPUs (AMD EPYC).", "r²SCAN single points of the perfect crystal, in the DFT code (48 atoms): 222 s on 8 vCPUs (AMD EPYC).", "r²SCAN relaxations and single points along a slip, in the DFT code, 24 runs (48 atoms): 377 to 1,281 s each on 16 vCPUs (AMD EPYC).", "PBEsol search for the perfect crystal's volume, in the DFT code (8 atoms): 27 s on 8 vCPUs (AMD EPYC).", "PBEsol single points on r²SCAN's structures, in the DFT code (48 atoms): 194 s on 16 vCPUs (AMD EPYC).", "RPBE search for the perfect crystal's volume, in the DFT code (8 atoms): 31 s on 8 vCPUs (AMD EPYC).", "RPBE single points on r²SCAN's structures, in the DFT code (48 atoms): 181 s on 16 vCPUs (AMD EPYC).", "LDA search for the perfect crystal's volume, in the DFT code (8 atoms): 22 s on 8 vCPUs (AMD EPYC).", "LDA single points on r²SCAN's structures, in the DFT code (48 atoms): 174 s on 16 vCPUs (AMD EPYC)."]}